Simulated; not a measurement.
{"film": "amorphous In–Ga–Zn oxide (In:Ga:Zn = 10:1:1)", "defect": "an added O₂ molecule", "series": "O₂ molecules in amorphous In–Ga–Zn oxide (In:Ga:Zn = 10:1:1), from site to site", "method": "Plane-wave PAW DFT in our DFT code, at the one k-point (¼, ¼, ¼) and at the film's own fixed lattice. r²SCAN found the structures, with the middle of a smooth cutoff at 330 eV in the searches and then at 540 eV. HSE06, DD-PBE0 and HISS are single points at those structures, at 510 eV. DD-PBE0 has 1/ε∞ = 0.25 of exact exchange, by the film's calculated ε∞, and HISS is a double range-separated hybrid. An even number of electrons was relaxed without spin, and then tested for a lower magnetic state in r²SCAN, but not in the hybrids. \"HSE06, relaxed\" is no single point, but has each structure converged again in HSE06. At each charge DFT relaxed starting structures about the site. Where a first round of those gave a form of the wanted sort, with an even number of electrons, a learned potential proposed more. The lowest form of that sort was taken, which needn't be the lowest in the cell. Where hops were searched, it then settled, step by step, into any lower minimum that it reaches with its charge kept, either over less than 0.2 eV or, if that minimum is no hop away, by a way no higher than its lowest hop. The film wasn't annealed about it. The two added O stay bonded: as a molecule at 0, a superoxide at −1 and a peroxide at −2. Unlike other even forms, the molecule was relaxed with spin, as a triplet, and has to keep at least 1.4 of its spin of 2 on its own atoms. Two separate added O may lie lower, and so may the charge −4, as two oxide ions. The first starts lay within about 3.5 Å of the chosen O, and were followed wherever they relaxed to. No dispersion correction was added, which would lower a molecule's energy in the film. Its turning and rattling are treated as harmonic vibrations, which is crude in a wide void. A hop moves the defect by over 1.5 Å, or changes which anions are bonded to each other. It keeps its charge all the way, and in r²SCAN has a barrier back of at least 0.15 eV. Ways on which the charge leaves for a band weren't aimed at, and don't count. A hop may only cross the void that it's in, and leaving that can take several times as much, so the lowest doesn't show how mobile it is. It starts beside its cell's widest void, so the barriers to leaving that are probably higher than those between narrower places. Only the triplet's moves to other voids were aimed at, and at most sites only to those in which the molecule has at least 1.6 of its spin. That shuts out narrow voids, and any where it shares its spin with the film's O. A way counts if it keeps 1.4 at every minimum, though it may have less at a saddle. Splitting, or bonding to the film's O as a singlet, may be easier. A hop's barrier is r²SCAN's highest saddle over the start, with no zero-point energy or correction for images. Where it has several, those within 0.1 eV of that one were tested too, and some lower ones, as where its prefactor is large. Its rate adds the waiting time over any of them that lengthens the wait by a quarter or more in some method. An untested one may still be the slowest. A rate is along that one way, and counts no time in any minimum but the start. A hop's end may fall further. A single hop may be undone, so these aren't the activation energies of diffusion. Climbing-image nudged elastic bands (NEBs) ran towards the likeliest neighbouring minima. A saddle was sought at each hump, and any that converged was relaxed down both sides, until saddles, or NEBs with no hump, joined the two ends, or a few rounds had run. The lowest hops found are given, with each sort of end in turn. Rates are from harmonic transition-state theory with quantum modes and no thermal expansion, times Skodje and Truhlar's tunnelling factor for a parabolic barrier. A prefactor is one saddle's rate divided by exp(−barrier/kT), so it includes the zero-point energy, which the barrier leaves out. Every method's rate has r²SCAN's prefactor, in which any other mode within 15 cm⁻¹ of zero counts as 15. The modes are the whole cell's, at the lower cutoff. Structures and charges are r²SCAN's. A way that was still unjoined after a few rounds of NEBs was dropped, unless those put it under every joined hop, in which case more were run. In, Ga and Zn count as bonded to O, F or N within 2.65, 2.35 and 2.5 Å, and to Cl within 0.35 more. Two anions are bonded within 2.1 Å, or 2.3 with Cl. A metal's count of O leaves out an added O₂. Its bond to O is broken or made if it passes that length by 0.15 Å on both sides.", "film's_making": "The film is modelled by 7 cubic, periodic and stoichiometric cells of 177 atoms, with no surface and no hydrogen of their own. A learned potential cooled each from a melt, at 30 K/ps from 1,900 to 700 K, at no pressure. Most compositions were cooled more slowly, but those like this one then tend to crystallise. 1 more of this film's cells was dropped for beginning to crystallise. r²SCAN relaxed the cells to zero pressure, though a cube keeps a shear stress of about 1 GPa, and aged them: it put a vacancy (neutral, and +2) or a proton at each O, or a hydride beside each metal atom, relaxed, undid that and relaxed again, and kept any form that was over 0.04 eV lower with no O–O or metal–metal bond. A wider search can still find lower ones. A sputtered or ALD film isn't made so, and its structure may differ.", "known_errors": "At 14 sites of seven such defects in two compositions, r²SCAN's search was repeated with about twice the starts and paths. Two, of F and Cl in an O's place, found lower starts and hadn't ended. Of the others' 14 lowest barriers, eight stayed within 0.05 eV, and six fell, by 3 to 23%, so a lower hop is often missed. Converged again in cells four times as large, in r²SCAN at the lower cutoff, 13 barriers moved by 0.06 eV (root mean square; 4% of their mean), and one of them by about 20%. Another, which moves 26 atoms, didn't converge there. At the same structures, 94 r²SCAN barriers, none of them O₂'s, differed in VASP by 0.05 eV (root mean square; 4% of their mean), and the oxide ion's by 9%. Against the RPA at the same structures, 131 barriers of F, Cl, N₂ and the oxide ion differed by 8% in r²SCAN, 4% in HSE06, 5% in DD-PBE0 and 14% in HISS (root mean squares, over their mean of 1.3 eV). These defects' prefactors weren't tested, and nor was the harmonic approximation.", "lab_check": "We know of no measured barrier or rate that is surely this defect's, so these values are unchecked.", "cell": {"atoms": "In60 Ga6 Zn6 O105", "side_Å": 13.43, "film's_density_g/cm³": 6.57}, "site": "cell 7, site 142, an O that was chosen beside its cell's widest void", "charges": [{"charge": "0", "start": {"it_is": "a triplet O₂ molecule", "bonds": ["O–O at 1.219 Å"], "its_anions": [{"atom": "O", "its_metals_(and_how_many_O_each_has)": "In at 2.54 Å (5 O)", "Bader_charge_e": -0.17, "spin": 0.77}, {"atom": "O", "its_metals_(and_how_many_O_each_has)": "Zn at 2.39 Å (4 O)", "Bader_charge_e": -0.05, "spin": 0.9}]}, "other_charges'_lowest_forms,_with_electrons_at_the_conduction_edge": {"−1": {"away_Å": 0.4, "over_this_start,_with_that_move_but_no_barrier_eV": {"r²SCAN": -0.49, "HSE06": -0.72, "DD-PBE0": -1.03, "HISS": -1.22}}, "−2": {"away_Å": 0.5, "over_this_start,_with_that_move_but_no_barrier_eV": {"r²SCAN": -0.45, "HSE06": -0.85, "DD-PBE0": -1.47, "HISS": -1.82}}}, "search": "12 relaxations at neighbouring places, 8 NEBs and 8 saddles, some of which may be the same", "hops": "None with a converged saddle, and its charge and spin kept all the way, was found within about 3.5 eV, which doesn't show that there is none.", "notes": ["In r²SCAN, HSE06, DD-PBE0 and HISS, another charge's lowest form lies under this one, so it may sooner change its charge in a film that has free electrons. Doing so in place may take more."]}], "note_on_the_runs": "A run of rough relaxations has up to four, with the time of all and the steps of the longest.", "run_times": ["rough r²SCAN relaxations of a search, in our DFT code, 3 runs (179 atoms): 1,278 to 2,089 s each on 8 vCPUs (AMD EPYC, Intel Xeon).", "rough r²SCAN bands, with their saddles and descents, in our DFT code, 8 runs (179 atoms): 460 to 13,902 s each on 8 vCPUs (AMD EPYC 9755, Intel Xeon)."]}